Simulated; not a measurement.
{"reaction": "WH2Cl4 + SiH4 → WH3Cl3 + SiH3Cl", "what": "Exchange of ligands in the gas: Cl on W changes places with H on the Si of SiH4.", "about": "One reaction of two uncharged molecules in the gas. The first is a precursor for atomic layer or chemical vapour deposition, a fragment of one or the product of its earlier exchanges, and the other a co-reactant, etchant, by-product or radical that it may meet. Such reactions run where doses overlap, and are only analogues of those on a surface. The reaction was listed by rule, so the same pair may react faster in another way, and its molecules may never have been made. Each is taken as a monomer, though some, such as BH3 and many of Al's, dimerise. Formulas show which atoms are joined, and no multiple bonds.", "method": {"program": "PySCF 2.15.1, in Gaussian basis sets with density fitting. Elements beyond Kr have scalar-relativistic core potentials, and lighter ones no relativity.", "search": "The learned potential OrbMol-v2 searched each molecule's shapes, conformers and spins. It sought the path from random guesses with the bonds half made, and by drawing the free molecules together, and followed each saddle down on both sides. Isomers of one complex are taken to interconvert freely.", "structures": "The lowest few forms of each molecule and the lowest path's saddles were relaxed in ωB97X-D3(BJ), in def2-TZVP with def2-SVP on C and H. So were that path's intermediates, and the reactants' complex and the deepest one where the potential binds them by over 34 kJ/mol, in one whole spin. That functional also gave the harmonic vibrations (by finite differences), the dipoles, the Mayer bond orders and the Hirshfeld charges, whose free atoms are spherical, spin-restricted Hartree–Fock ones. A structure that is marked as repeated is ωB97X-V's instead, as are its vibrations.", "energies": "Single points on those structures in def2-TZVPD, with no counterpoise correction. ωB97M-V is the main method, and each molecule has the spin that is lowest in it. Open shells are unrestricted, and so is a singlet saddle, pair's complex or molecule with a partly filled d shell, where ωB97X-D3(BJ) finds that lower. Those states were tested for stability only in that functional, from which the others start. The d⁰ molecules of Cr, Ru and Os were tested too, unless a doubt says otherwise, but are taken as open shells only where all four functionals prefer that by 8 kJ/mol or more, since exact exchange favours it. Other singlet molecules are restricted and untested. r²SCAN has no exact exchange, and usually puts barriers too low. Spin–orbit coupling is left out, but for the levels of free O, OH and halogen atoms, which are from separate first-order PBE0 runs in our DFT code.", "CCSD(T)": "On restricted Hartree–Fock orbitals with a frozen core, in def2-TZVPP, plus MP2's change on going to def2-QZVPP. It isn't extrapolated to a complete basis. Transition metals' outer s and p shells, and the d shells of Ga to Br and In to I, are correlated in these valence bases with no counterpoise correction, which overbinds their saddles and complexes (by up to 26 kJ/mol, or 39%, in a few tests in MP2).", "thermal_terms": "Ideal gases at 1 bar, of rigid rotors with unscaled harmonic vibrations, each in one conformer. The entropy of modes under about 100 cm⁻¹ is damped by Grimme's formula. All the methods share these terms.", "rates": "Transition-state theory from the free reactants over each saddle, with Eckart's tunnelling. That is in series with their meeting, as hard spheres 5 Å across, and with the products' parting, by detailed balance with such a meeting (or for a single product, with its falling apart at kT/h). They're forward rates, in the limit of high pressure, with any complex in a steady state. An error of 10 kJ/mol changes one eightfold at 300 °C. The shared entropies' error can be tenfold too, and isn't in the spread."}, "known_errors": ["Against measurements on small molecules, ωB97M-V missed three of our five marks. Its reaction enthalpies are off by 7 kJ/mol on average (8%) in 27 cases with no transition metal, which passed, and by 20 (24%) in 14 with one, which missed. Its 16 rates of abstraction are off threefold on average, which passed. Its 12 other rates are off twentyfold, and their changes between like cases by 106%, which missed. The worst are its only two of transition metals: Ti(NMe2)4 with NH3 is ten million times too slow, for no known reason, and Fe(CO)4 with H2, which changes spin, 20,000 times too fast. Its 20 activation energies are off by 7 kJ/mol (42%), which missed. In that order CCSD(T), which lacks that Ti case, is off by 6%, 16%, elevenfold, eightfold and 21%. Four more cases have no calculated rate. Nearly all the rates are of silanes and germanes, and none is of Mo, W, Ru, Rh or Ir, nor of an exchange between centres, a silylation, an addition to an oxo or a transfer of O.", "In 47 random cases with a rate, most of them small, a separate search from other random starts gave one over ten times higher in 1 (2%), by 300,000 times, and over ten times lower in 2.", "DFT refines only the potential's lowest saddle for a stage, unless that fails. "], "molecules": {"WH2Cl4": {"spin": "singlet", "reacting_bonds": ["W–Cl 2.29 Å, order 1.09"], "charges_e": ["W +0.48"], "dipole_D": 0.08, "symmetry_number": 2}, "SiH4": {"spin": "singlet", "reacting_bonds": ["Si–H 1.48 Å, order 0.96"], "charges_e": ["Si +0.29"], "dipole_D": 0.0, "symmetry_number": 12}, "WH3Cl3": {"search": "This form is from a further search, which made its ligands change places. It's 38 kJ/mol under the first search's in ωB97M-V, from which the path was sought.", "spin": "singlet", "reacting_bonds": ["W–H 1.66 Å, order 0.89"], "charges_e": ["W +0.44"], "dipole_D": 0.54, "symmetry_number": 3}, "SiH3Cl": {"spin": "singlet", "reacting_bonds": ["Si–Cl 2.05 Å, order 1.13"], "charges_e": ["Si +0.34"], "dipole_D": 1.34, "symmetry_number": 3}}, "reaction_enthalpy_at_298_K_kJ_mol": {"ωB97M-V": -55.0, "PW6B95-D3(BJ)": -39.2, "PBE0-D3(BJ)": -46.2, "r²SCAN-D4": -32.9, "CCSD(T)": -45.6, "range": "22.1 kJ/mol, 50% of their mean size", "signs": "agree"}, "of_which_zero_point_kJ_mol": 5.8, "reaction_entropy_at_298_K_J_mol_K": 11.4, "ωB97M-V_reaction_free_energy_at_1_bar_kJ_mol": {"100 °C": -59.4, "200 °C": -60.7, "300 °C": -61.9, "400 °C": -63.1}, "paths": [{"whole_spin": "singlet", "tries": 192, "path": "The lowest found. A lower one may exist.", "stages": [{"saddle_between": "the reactants' complex and the products' complex, by descents in DFT", "imaginary_mode_cm-1": "45i", "enthalpy_over_the_free_reactants_at_298_K_kJ_mol": {"ωB97M-V": 23.0, "PW6B95-D3(BJ)": 21.0, "PBE0-D3(BJ)": 18.5, "r²SCAN-D4": 32.1, "CCSD(T)": 28.6, "range": "13.6 kJ/mol, 55% of their mean size", "signs": "agree"}, "of_which_zero_point_kJ_mol": 11.7, "entropy_at_298_K_J_mol_K": -161.7, "parting": ["W–Cl 2.41 Å, order 0.76", "Si–H 1.65 Å, order 0.39"], "forming": ["W–H 1.74 Å, order 0.50", "Si–Cl 2.62 Å, order 0.34"], "other_bonds_between_the_two": ["W–Si 2.97 Å, order 0.25", "Cl–Si 2.75 Å, order 0.23"], "charge_on_the_first_reactants_atoms_e": -0.06, "structure_Å": "W 0.00 0.00 0.00; Cl -1.80 0.98 -1.17; Cl 0.75 2.14 0.34; Cl -0.40 -1.92 -1.40; Cl 2.19 -0.62 -0.18; H -0.52 0.42 1.52; H 0.18 -1.16 1.17; Si -2.61 -1.41 -0.09; H -3.15 -1.52 -1.45; H -2.42 -2.73 0.56; H -3.52 -0.58 0.74; H -1.37 -0.75 0.77"}]}], "rates": {"°C": [100, 200, 300, 400], "log10_rate_constant_cm3_per_molecule_and_s": {"ωB97M-V": [-18.1, -17.2, -16.6, -16.2], "PW6B95-D3(BJ)": [-17.8, -17.0, -16.5, -16.0], "PBE0-D3(BJ)": [-17.5, -16.7, -16.2, -15.9], "r²SCAN-D4": [-19.4, -18.2, -17.5, -16.9], "CCSD(T)": [-18.9, -17.8, -17.2, -16.6], "range": [1.9, 1.5, 1.3, 1.0]}, "ωB97M-V_log10_chance_per_collision": [-8.7, -7.9, -7.3, -6.9], "ωB97M-V_limited_at_300_°C_by": "a saddle", "ωB97M-V_tunnelling_factor_at_the_highest_saddle": [1.0, 1.0, 1.0, 1.0]}, "doubts": ["Some of these results are doubtful; see the notes after them."], "notes_on_the_results": {"doubts": ["DFT didn't confirm the potential's lowest saddle for a stage of the singlet path, so the one given is from its next, which was up to 39 kJ/mol higher."]}, "run_times": ["search over shapes, conformers and spins, with the learned potential OrbMol-v2, 4 runs (5 to 7 atoms): 12 to 27 s each on 4 vCPUs (AMD EPYC, Intel Xeon).", "ωB97X-D3(BJ) relaxations and vibrations, and single points in four functionals, in PySCF, 5 runs (7 atoms): 278 to 476 s each on 8 vCPUs (AMD EPYC, Intel Xeon).", "search for forms with the ligands in other places, with the learned potential OrbMol-v2, 3 runs (7 atoms): 19 to 40 s each on 4 vCPUs (AMD EPYC, Intel Xeon).", "ωB97X-D3(BJ) relaxations and vibrations, and single points in four functionals, in PySCF, 2 runs (5 atoms): 24 to 37 s each on 4 vCPUs (AMD EPYC).", "search for a reaction's path, with the learned potential OrbMol-v2, 2 runs (12 atoms): 327 to 585 s each on 16 vCPUs (AMD EPYC).", "ωB97X-D3(BJ) saddle search and vibrations, and single points in four functionals, in PySCF (12 atoms): 6,647 s on 8 vCPUs (AMD EPYC).", "ωB97X-D3(BJ) relaxation of a complex, its vibrations, and single points in four functionals, in PySCF (12 atoms): 954 s on 8 vCPUs (AMD EPYC).", "ωB97X-V relaxation of a complex, its vibrations, and single points in four functionals, in PySCF (12 atoms): 889 s on 32 vCPUs (AMD EPYC).", "CCSD(T) in a triple-zeta basis, and MP2 in that and a quadruple-zeta one, in PySCF (12 atoms): 3,398 s on 16 vCPUs (AMD EPYC).", "CCSD(T) in a triple-zeta basis, and MP2 in that and a quadruple-zeta one, in PySCF, 2 runs (7 atoms): 504 to 568 s each on 8 vCPUs (AMD EPYC).", "CCSD(T) in a triple-zeta basis, and MP2 in that and a quadruple-zeta one, in PySCF, 2 runs (5 atoms): 24 to 38 s each on 4 vCPUs (AMD EPYC)."]}